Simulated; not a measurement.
{"formula": "NaCm(CO3)2", "space_group": "Pmc2_1", "property": "effective masses", "method": {"name": "r²SCAN without spin–orbit coupling or phonons, as the bare bands' conductivity masses, averaged over each edge's carriers at 300 K", "program": "The DFT code and BoltzTraP2 26.3.1"}, "notes": ["A carrier's mass is the harmonic mean over directions.", "The distance to the next band is the least at one k-point, among the states within 0.1 eV of the edge.", "The moments are held in their order, which a real crystal may have lost at 300 K. Another order, even of nearly the same energy, can halve or double a heavy mass.", "Values are capped at 50 mₑ. A heavier mass is only rough, and the interpolation's noise can make it far too light.", "In reality an actinide's 5f bands are much changed by spin–orbit coupling and by correlation, which are left out, so the figures for any edge that is made of them are only a rough guide.", "The remaining notes are on the crystal's structure and ground state.", "Nearly all the compounds of Cm from which the hull is built are copies of like elements' compounds, so a missing competing phase is likelier than usual.", "The gap in r²SCAN is typically 20 to 30% too narrow, by our tests.", "With spin–orbit coupling a gap in r²SCAN is usually too narrow, so it needn't be nearer the real one than the gap without.", "r²SCAN can choose the wrong magnetic order, or give one to a crystal that really has none."], "caution": "Some of these results are doubtful; see the notes after them.", "structure": {"cell": {"a": 5.115, "b": 6.348, "c": 7.035}, "sites": [["Na", "2a", 0, 0.0219, 0], ["Cm", "2b", 0.5, 0.3657, 0.2989], ["C", "2a", 0, 0.4678, 0.9701], ["C", "2b", 0.5, 0.0854, 0.7153], ["O", "2a", 0, 0.3544, 0.3846], ["O", "2b", 0.5, 0.2699, 0.6367], ["O", "4c", 0.2207, 0.3787, 0.0065], ["O", "4c", 0.2869, 0.0112, 0.2525]], "relaxed_in": "r²SCAN", "starting_structure": "a guess, made by putting other elements into another crystal's structure, with its cell estimated from like compounds, by learned potentials and a fit to DFT's volumes"}, "values": {"electron_mass_mₑ": "over 50", "electron_masses_by_direction_mₑ": {"along c": "over 50", "along a": "over 50", "along b": "over 50"}, "electron_density_of_states_mass_mₑ": 26, "effective_density_of_conduction_states_at_300_K_per_cm3": 3.3e+21, "distance_to_the_next_conduction_band_of_its_spin_eV": 0.0, "hole_mass_mₑ": 9.0, "hole_masses_by_direction_mₑ": {"along a": 4.1, "along b": 13, "along c": "over 50"}, "hole_density_of_states_mass_mₑ": 12, "effective_density_of_valence_states_at_300_K_per_cm3": 1.1e+21, "distance_to_the_next_valence_band_of_its_spin_eV": 0.0}, "ground_state": {"method": "r²SCAN", "program": "dft", "energy_above_hull_meV_per_atom": 0, "magnetic_order": "antiferromagnetic"}, "notes_on_the_results": {"notes": ["Electrons: 83 mₑ along c, 110 along a and 160 along b, with a harmonic mean of 110. Their density-of-states mass, with all bands and valleys, is 25.8 mₑ. At the edge's own wavevector, the next band of its spin lies 0.04 eV higher. Among the states within 0.1 eV of the edge, that vertical distance falls to zero.", "Holes: 4.14 mₑ along a, 13.1 along b and 60 along c, with a harmonic mean of 8.95. Their density-of-states mass, with all bands and valleys, is 12.2 mₑ. At the edge's own wavevector, the next band of its spin lies 0.04 eV lower. Among the states within 0.1 eV of the edge, that vertical distance falls to zero.", "HSE06 puts a band edge in another valley, so the masses may differ from these.", "The magnetic cell is twice as large as the crystal's primitive cell. That folds the bands, so the next band can be the same one, brought from another wavevector.", "The remaining notes are on the crystal's structure and ground state.", "The ground state's band edges weren't searched for again with spin–orbit coupling, so its gap with that may be too wide."], "on_the_method": {"known_error": "We have no test on magnets or on bands as narrow as its electrons' and holes', whose masses depend strongly on the functional, and whose real carriers often hop as small polarons."}}, "run_times": {"this_property": ["r²SCAN single point with band energies, 8 runs (40 atoms, 90 k-points, spin-polarised): from 61 s (bands at 1 k-point) to 10 min (bands at 160 k-points) on 16 vCPUs, summing to 53 min.", "BoltzTraP2, band interpolation and Boltzmann transport (40 atoms, 36 bands, 189 irreducible k-points): 9 s on 4 vCPUs (AMD EPYC).", "Together these used 14 vCPU-hours."]}}